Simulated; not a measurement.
{"series": "Single impacts of He on bare W(100), along the normal, aimed at point 25 of an evenly scattered sequence", "what_changes": "the impact's energy", "about": "These values are gathered from the members' own records, and the series may have further members that aren't given here. A pair of members is compared in the methods that have both. The methods disagree on it if two put it in opposite orders, each by more than any stated margin, and it's otherwise too close to tell if one is within that margin. Signs are counted likewise. A percentage is null where the mean size is within the margin. Agreement between methods doesn't show that they're right.", "quantities": [{"quantity": "the share of its energy that the projectile takes away, in %", "methods_and_checks": ["Each value is from one trajectory of a neutral atom into a slab at rest, by Born–Oppenheimer dynamics in VASP in the functional that is named. In r²SCAN this method passed our check against measured scattering and trapping of noble gases on Pt and W, which doesn't test damage or sputtering. The periodic cells are small, which can change what leaves and the damage. Such cells were tested against much larger ones with Ar, on a learned potential. Where either cell lost an atom off its top, both lost as many in about 70%. The counts of broken bonds differed by 28% of their mean. Bonds are judged by distance."], "members": [{"member": "8 eV", "note": "In r²SCAN: The He is reflected, and keeps 7.37 eV (92.2% of its energy). Nothing else leaves within 115 fs. No bond is left broken or new.", "r²SCAN": 92.2}, {"member": "15 eV", "note": "In r²SCAN: The He is reflected, and keeps 13.61 eV (90.7% of its energy). Nothing else leaves within 114 fs. No bond is left broken or new.", "r²SCAN": 90.7}, {"member": "25 eV", "note": "In r²SCAN: The He is reflected, and keeps 7.10 eV (28.4% of its energy). Nothing else leaves within 351 fs. No bond is left broken or new.", "r²SCAN": 28.4}]}, {"quantity": "the projectile's greatest depth beneath the host's highest atom, in Å", "methods_and_checks": ["Each value is from one trajectory of a neutral atom into a slab at rest, by Born–Oppenheimer dynamics in VASP in the functional that is named. In r²SCAN this method passed our check against measured scattering and trapping of noble gases on Pt and W, which doesn't test damage or sputtering."], "members": [{"member": "8 eV", "r²SCAN": -0.31}, {"member": "15 eV", "r²SCAN": 0.51}, {"member": "25 eV", "r²SCAN": 3.49}]}, {"quantity": "the greatest kinetic energy of any of the slab's atoms, in eV", "methods_and_checks": ["Each value is from one trajectory of a neutral atom into a slab at rest, by Born–Oppenheimer dynamics in VASP in the functional that is named. In r²SCAN this method passed our check against measured scattering and trapping of noble gases on Pt and W, which doesn't test damage or sputtering."], "members": [{"member": "8 eV", "r²SCAN": 0.23}, {"member": "15 eV", "r²SCAN": 0.45}, {"member": "25 eV", "r²SCAN": 2.18}]}, {"quantity": "the potential energy at the step with the greatest force on the projectile, in eV", "methods_and_checks": ["Single points in VASP on structures from one r²SCAN trajectory for each member, counted from the slab at rest and the projectile far away. All the methods share those structures, and what an impact leaves is partly chance, so their agreement doesn't make a jump between members a trend. No such energy has been checked against a measurement."], "members": [{"member": "8 eV", "r²SCAN": 4.92, "r²SCAN+rVV10": 4.83, "PBEsol": 4.51, "RPBE": 5.22}, {"member": "15 eV", "r²SCAN": 6.38, "r²SCAN+rVV10": 6.33, "PBEsol": 5.97, "RPBE": 6.75}, {"member": "25 eV", "r²SCAN": 20.16, "r²SCAN+rVV10": 20.11, "PBEsol": 19.61, "RPBE": 20.63}], "agreement": {"margin": 0.2, "all methods": {"on_each_member's_sign": {"agree": 3, "disagree": 0}, "on_each_pair's_order": {"agree": 3, "disagree": 0}}, "r²SCAN+rVV10 against r²SCAN": {"on_each_member's_sign": {"agree": 3, "disagree": 0}, "on_each_pair's_order": {"agree": 3, "disagree": 0}, "mean_difference": -0.0633, "mean_absolute_difference_as_percent_of_the_mean_size": 0.6, "mean_absolute_difference_in_changes_between_members_as_percent_of_their_mean_size": 0.3}, "PBEsol against r²SCAN": {"on_each_member's_sign": {"agree": 3, "disagree": 0}, "on_each_pair's_order": {"agree": 3, "disagree": 0}, "mean_difference": -0.457, "mean_absolute_difference_as_percent_of_the_mean_size": 4.4, "mean_absolute_difference_in_changes_between_members_as_percent_of_their_mean_size": 0.9}, "RPBE against r²SCAN": {"on_each_member's_sign": {"agree": 3, "disagree": 0}, "on_each_pair's_order": {"agree": 3, "disagree": 0}, "mean_difference": 0.38, "mean_absolute_difference_as_percent_of_the_mean_size": 3.6, "mean_absolute_difference_in_changes_between_members_as_percent_of_their_mean_size": 1.1}}}]}